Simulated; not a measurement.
{"series": "Local modes of N_O–W_Hf in Hf₀.₅Zr₀.₅O₂ in hafnia's polar orthorhombic form, with Hf and Zr in alternate (001) planes, by charge", "what_changes": "the charge", "about": "These values are gathered from the members' own records, and the series may have further members that aren't given here. A pair of members is compared in the methods that have both. The methods disagree on it if two put it in opposite orders, each by more than any stated margin, and it's otherwise too close to tell if one is within that margin. Signs are counted likewise. A percentage is null where the mean size is within the margin. Agreement between methods doesn't show that they're right.", "quantities": [{"quantity": "the harmonic wavenumber of the highest local vibrational mode of the defect's light atoms and their neighbours, in cm⁻¹", "methods_and_checks": ["Plane-wave PAW DFT in VASP, by finite displacements, in cells of 64 to 224 sites. Each method relaxes the defect itself, on one fixed lattice. A mode counts as local only outside the host's phonon bands, so a defect with none may still vibrate faster than one whose mode lies in a gap between them. Another method's value is for the mode that is highest in r²SCAN, though it may not be that method's own highest. It's r²SCAN's value times their ratio, which may be from a smaller cell or fewer k-points. A small v is a vacancy. For modes of heavier atoms, r²SCAN passed a check against 45 measured lines in semiconductors, with none in an oxide. It found no mode for one. Its harmonic values of the rest were 2.0% off on average and 9% at worst, and its changes between defects in one host were 8% off, with the right sign in 269 of the 270 that were over 3%. HSE06 was about 2% off, and PBEsol and RPBE 3 to 4% too low."], "members": [{"member": "0", "note": "In r²SCAN it lies 23% above the host's phonon bands. The light atom with the largest share is N (87%), which is nearest to W at 1.78 Å and Hf at 2.25 Å.", "r²SCAN": 967.0, "HSE06": 991.0, "PBEsol": 936.0, "RPBE": 944.0}, {"member": "+1", "note": "In r²SCAN it lies 26% above the host's phonon bands. The light atom with the largest share is N (88%), which is nearest to W at 1.76 Å and Hf at 2.30 Å.", "r²SCAN": 989.0, "HSE06": 1021.0, "PBEsol": 959.0, "RPBE": 967.0}, {"member": "+3", "note": "In r²SCAN it lies 16% above the host's phonon bands. The light atom with the largest share is N (81%), which is nearest to O at 1.46 Å and W at 1.86 Å. Its form may be metastable in r²SCAN.", "r²SCAN": 910.0, "HSE06": 948.0, "PBEsol": 901.0, "RPBE": 894.0}], "agreement": {"margin": 10.0, "all methods": {"on_each_member's_sign": {"agree": 3, "disagree": 0}, "on_each_pair's_order": {"agree": 3, "disagree": 0}}, "HSE06 against r²SCAN": {"on_each_member's_sign": {"agree": 3, "disagree": 0}, "on_each_pair's_order": {"agree": 3, "disagree": 0}, "mean_difference": 31.3, "mean_absolute_difference_as_percent_of_the_mean_size": 3.3, "mean_absolute_difference_in_changes_between_members_as_percent_of_their_mean_size": 17.7}, "PBEsol against r²SCAN": {"on_each_member's_sign": {"agree": 3, "disagree": 0}, "on_each_pair's_order": {"agree": 3, "disagree": 0}, "mean_difference": -23.3, "mean_absolute_difference_as_percent_of_the_mean_size": 2.4, "mean_absolute_difference_in_changes_between_members_as_percent_of_their_mean_size": 27.8}, "RPBE against r²SCAN": {"on_each_member's_sign": {"agree": 3, "disagree": 0}, "on_each_pair's_order": {"agree": 3, "disagree": 0}, "mean_difference": -20.3, "mean_absolute_difference_as_percent_of_the_mean_size": 2.1, "mean_absolute_difference_in_changes_between_members_as_percent_of_their_mean_size": 8.9}}}]}